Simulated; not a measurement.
{"material": "Fm-3m Al(100) on F-43m BN(110)", "family": "metals on semiconductors and insulators", "design": {"substrate": "BN F-43m", "film": "Al", "fit": 1}, "method": "One abrupt interface between two stoichiometric slabs in vacuum, at 0 K, with the film strained to the substrate. Indices are on the axes of each space group's standard setting. Each crystal was relaxed beforehand in r²SCAN+rVV10 in VASP. The learned potential PET-MAD ranked its faces and endings, and with D3 chose the arrangement, and but for magnetic metals and some other magnets set the film's thinning and inner displacements and each slab's far face, which DFT holds as they are. r²SCAN+rVV10 in our DFT code (PAW, 480 eV, dipole correction) relaxed up to 6 Å on each side of the interface, and the same atoms of each slab alone, for up to three pairs of endings. The values are those of the pair with the highest work of separation less the cost of its two cuts, which is the potential's less what the bare slabs gain in DFT. Band edges are those of the unstrained bulk crystals in HSE06, plus any spin–orbit shift from r²SCAN in VASP, lined up by the atoms' potentials in each slab's middle, and followed to the interface along any field there.", "check_against_measurements": {"summary": "The barriers were compared with published measurements on 249 pairs, whatever face was measured and with a pair's two barriers related by its measured gap, and were 0.45 eV off for electrons and 0.53 for holes (root mean square), with the largest misses on wide gaps. Their differences between two substrates under one metal beat predicting none, though for electrons only narrowly without the gaps of over 5 eV, but those between two metals on one substrate didn't: they were 0.44 eV off against 0.38, though 70% of those measured at 0.2 eV or more had the right sign. The works were compared with those of 62 pairs, mostly from liquid drops on ceramics or glass and then raised by 28% (the median by which the solid metals' calculated surface energies exceed their liquids' measured surface tensions), and were 0.76 J/m² too high on average, most of all on nitrides, SiC and diamond, and their differences were worse than predicting none (1.04 against 0.54 J/m²). The dipole is unchecked. Where two metals' barriers were calculated to differ by 0.65 eV or more, the measured difference was typically a third of that, so a ranking of metals is the calculation's, and may not hold in real contacts. The 25 electron barriers that were calculated at 0.6 eV or less, with 1.5 eV or more for holes, were 0.5 eV too low on average. About a fifth of the library was added after this comparison: most of its magnets, ordered alloys and semimetals, every crystal of over 24 atoms, and those with Pr, Nd or a noble gas. Eleven electron barriers with those metals, seven of them Cr's, were then 0.77 eV off, or 0.43 without Cr on BN, which was 2.2 eV too low. Three more were stopped unfinished.", "properties": {"electron barrier": {"bar": "missed, with an error in a change of substrate of 0.63 eV, against a bar of 0.40 and 1.31 for predicting no change", "least_change_taken_as_resolved": "0.65 eV"}, "hole barrier": {"bar": "missed, with an error in a change of substrate of 0.80 eV, against a bar of 0.40 and 1.71 for predicting no change", "least_change_taken_as_resolved": "0.8 eV"}}, "failed": {"a barrier's change between two metals on one substrate": "an error of 0.44 eV, against a bar of 0.40 and 0.38 for predicting no change", "work of separation": "an error in a change of 1.04 J/m², against a bar of 0.45 and 0.54 for predicting no change"}}, "warnings": ["Nothing tests how far the two crystals would react in time, or whether this interface could be grown. Other faces, endings or oxygen contents can give very different values."], "caution": "Some of these results are doubtful; see the notes after them.", "substrate": {"formula": "BN", "space_group": "F-43m", "lattice_lengths_A": [3.611, 3.611, 3.611], "face": "(110)", "cells_in_the_ending": 1, "outer_planes_before_relaxing": "BN, BN at 1.3 Å, BN at 2.6 Å", "on_the_relaxed_bare_face": "each element's outermost atom lies at a depth of 0.0 Å for N and 0.2 Å for B", "hse06_gap_eV": 5.79, "r2scan_rvv10_gap_without_spin_orbit_coupling_eV": 4.96, "spin_orbit_coupling_included": false, "bare_ionisation_energy_eV": 7.94, "bare_electron_affinity_eV": 2.15}, "film": {"formula": "Al", "space_group": "Fm-3m", "lattice_lengths_A": [3.978, 3.978, 3.978], "face": "(100)", "cells_in_the_ending": 1, "outer_planes_before_relaxing": "Al, Al at 2.0 Å", "note": "The lattice lengths are the unstrained crystal's, and the bare levels the strained film's.", "bare_work_function_eV": 4.19}, "fit": "6 cells of Al(100) on 5 of BN(110), with [01-3] along [1-11], in 46.1 Å² and 146 atoms; the film is strained by +1.5% and −4.3% in the plane and +1.8% along its normal", "values": {"electron_barrier_eV": 3.07, "hole_barrier_eV": 2.72, "work_of_separation_J_per_m2": 1.27, "shortest_distance_across_A": 1.92, "interface_dipole_eV": -1.03}, "standard_errors": {}, "definitions": {"electron_barrier_eV": "The substrate's conduction edge less the Fermi level.", "hole_barrier_eV": "The Fermi level less the substrate's valence edge.", "work_of_separation_J_per_m2": "The energy to part the interface into two relaxed slabs, with the film still strained.", "shortest_distance_across_A": "The shortest distance between an atom of the substrate and one of the film.", "interface_dipole_eV": "How far joining raises the film's levels against the substrate's, from where a common vacuum level puts them."}, "search": ["the learned potential PET-MAD, with D3's dispersion, relaxed 32 placings, and has a work of separation of 1.02 J/m² for this one", "BN ends, before relaxing and in one cell of its face, in BN, BN at 1.3 Å, BN at 2.6 Å"], "other_endings": [], "bonding": "shortest distance across 1.92 Å (Al–N, the film's atom first); contacts within 1.17 times their covalent radii and 0.7 Å of both atoms' shortest: Al–N 10.8 per nm² at 1.92–2.07 Å, Al–B 10.8 per nm² at 2.26–2.39 Å", "structure": {"cell_A": [[-5.106, 3.611, 0.0], [-2.553, -7.221, 0.0], [0.0, 0.0, 38.4]], "symbols": "B N B N B N B N B N B N B N B N B N B N B N B N B N B N B N B N B N B N B N B N B N B N B N B N B N B N B N B N B N B N B N B N B N B N B N B N B N B N B N B N B N B N B N B N B N B N B N B N B N B N B N B N B N B N B N Al Al Al Al Al Al Al Al Al Al Al Al Al Al Al Al Al Al Al Al Al Al Al Al Al Al Al Al Al Al Al Al Al Al Al Al", "substrate_atoms": 110, "positions_from_the_learned_potential_A": [[-5.11, -0.19, 7.04], [-3.83, -0.85, 6.82], [-3.83, -1.81, 8.05], [-5.11, -2.69, 8.06], [-5.11, -3.61, 9.39], [-3.83, -0.9, 9.37], [-3.83, -1.81, 10.64], [-5.11, -2.71, 10.64], [-5.11, -0.0, 11.92], [-3.83, -0.9, 11.92], [-3.83, -1.81, 13.19], [-5.11, -2.71, 13.19], [-5.11, -3.61, 14.47], [-3.83, -0.9, 14.47], [-3.83, -1.81, 15.74], [-5.11, -2.71, 15.74], [-5.11, -3.61, 17.01], [-3.83, -0.9, 17.01], [-3.83, -1.81, 18.28], [-5.11, -2.7, 18.3], [-5.09, -3.67, 19.53], [-3.82, -0.93, 19.53], [-5.11, 3.42, 7.04], [-6.38, -4.46, 6.82], [-3.83, 1.8, 8.05], [-5.11, 0.92, 8.06], [-5.11, -0.0, 9.39], [-3.83, 2.71, 9.37], [-3.83, 1.81, 10.64], [-5.11, 0.9, 10.64], [-5.11, 3.61, 11.92], [-3.83, 2.71, 11.92], [-3.83, 1.81, 13.19], [-5.11, 0.9, 13.19], [-5.11, -0.0, 14.47], [-3.83, 2.71, 14.47], [-3.83, 1.81, 15.74], [-5.11, 0.9, 15.74], [-5.11, -0.0, 17.0], [-6.38, -4.51, 17.02], [-3.83, 1.81, 18.28], [-5.1, 0.93, 18.28], [-5.08, -0.05, 19.47], [-3.84, 2.71, 19.57], [-2.55, -0.19, 7.04], [-1.28, -0.85, 6.82], [-1.28, -1.81, 8.05], [-2.55, -2.69, 8.06], [-2.55, -3.61, 9.39], [-1.28, -0.9, 9.37], [-1.28, -1.81, 10.64], [-2.55, -2.71, 10.64], [-2.55, -0.0, 11.92], [-1.28, -0.9, 11.92], [-1.28, -1.81, 13.19], [-2.55, -2.71, 13.19], [-2.55, -3.61, 14.47], [-1.28, -0.9, 14.47], [-1.28, -1.81, 15.74], [-2.55, -2.71, 15.74], [-2.55, -3.61, 17.0], [-1.28, -0.9, 17.02], [-1.28, -1.8, 18.3], [-2.56, -2.69, 18.29], [-2.55, -3.67, 19.47], [-1.29, -0.89, 19.55], [-5.11, -3.8, 7.04], [-3.83, -4.46, 6.82], [-3.83, -5.42, 8.05], [-2.55, 0.92, 8.06], [-2.55, -0.0, 9.39], [-3.83, -4.51, 9.37], [-3.83, -5.42, 10.64], [-2.55, 0.9, 10.64], [-5.11, -3.61, 11.92], [-3.83, -4.51, 11.92], [-3.83, -5.42, 13.19], [-2.55, 0.9, 13.19], [-2.55, -0.0, 14.47], [-3.83, -4.51, 14.47], [-3.83, -5.42, 15.74], [-2.55, 0.9, 15.74], [-2.55, -0.0, 17.0], [-3.83, -4.51, 17.02], [-3.83, -5.42, 18.27], [-2.56, 0.92, 18.28], [-2.56, -0.05, 19.51], [-3.82, -4.53, 19.55], [-2.55, -3.8, 7.04], [-6.38, -0.85, 6.82], [-6.38, -1.81, 8.05], [-2.55, -6.3, 8.06], [-5.11, 3.61, 9.39], [-6.38, -0.9, 9.37], [-6.38, -1.81, 10.64], [-2.55, -6.32, 10.64], [-2.55, -3.61, 11.92], [-6.38, -0.9, 11.92], [-6.38, -1.81, 13.19], [-2.55, -6.32, 13.19], [-5.11, 3.61, 14.47], [-6.38, -0.9, 14.47], [-6.38, -1.81, 15.74], [-2.55, -6.32, 15.74], [-2.55, -7.22, 17.01], [-6.38, -0.9, 17.03], [-6.38, -1.81, 18.31], [-2.55, -6.3, 18.3], [-0.02, -0.03, 19.52], [-6.38, -0.85, 19.55], [-0.86, 0.52, 31.58], [-6.61, -3.69, 29.52], [-0.86, 0.52, 27.48], [-6.6, -3.71, 25.47], [-0.85, 0.49, 23.5], [-6.46, -3.39, 21.41], [-2.14, -3.09, 31.58], [-5.33, -0.08, 29.52], [-2.14, -3.09, 27.48], [-5.31, -0.06, 25.46], [-2.18, -3.08, 23.53], [-6.11, -0.4, 21.4], [-3.41, -0.68, 31.58], [-1.5, -1.28, 29.52], [-3.41, -0.68, 27.48], [-1.52, -1.28, 25.46], [-3.44, -0.67, 23.3], [-1.4, -1.4, 21.43], [-4.69, 1.72, 31.58], [-2.78, 1.12, 29.52], [-4.69, 1.72, 27.48], [-2.76, 1.13, 25.4], [-4.66, 1.77, 23.45], [-3.9, 1.15, 21.02], [-4.69, -4.29, 31.58], [-2.78, -4.89, 29.52], [-4.69, -4.29, 27.48], [-2.78, -4.9, 25.47], [-4.64, -4.31, 23.32], [-3.82, -5.8, 21.04], [-5.97, -1.89, 31.58], [-4.05, -2.49, 29.52], [-5.96, -1.89, 27.48], [-4.07, -2.48, 25.43], [-5.96, -1.89, 23.52], [-3.93, -2.33, 21.12]], "relaxed_positions_A": [[-5.11, -0.19, 7.04], [-3.83, -0.85, 6.82], [-3.83, -1.81, 8.05], [-5.11, -2.69, 8.06], [-5.11, -3.61, 9.39], [-3.83, -0.9, 9.37], [-3.83, -1.81, 10.64], [-5.11, -2.71, 10.64], [-5.11, 0.0, 11.92], [-3.83, -0.9, 11.92], [-3.83, -1.81, 13.19], [-5.11, -2.71, 13.19], [-5.11, -3.61, 14.47], [-3.83, -0.9, 14.47], [-3.83, -1.81, 15.74], [-5.11, -2.71, 15.74], [-5.11, -3.61, 17.02], [-3.83, -0.91, 17.02], [-3.83, -1.82, 18.29], [-5.11, -2.71, 18.31], [-5.1, -3.66, 19.56], [-3.82, -0.93, 19.56], [-5.11, 3.42, 7.04], [-6.38, -4.46, 6.82], [-3.83, 1.8, 8.05], [-5.11, 0.92, 8.06], [-5.11, -0.0, 9.39], [-3.83, 2.71, 9.37], [-3.83, 1.81, 10.64], [-5.11, 0.9, 10.64], [-5.11, 3.61, 11.92], [-3.83, 2.71, 11.92], [-3.83, 1.81, 13.19], [-5.11, 0.9, 13.19], [-5.11, 0.0, 14.47], [-3.83, 2.71, 14.47], [-3.83, 1.81, 15.74], [-5.11, 0.9, 15.74], [-5.11, -0.0, 17.02], [-6.39, -4.51, 17.01], [-3.83, 1.81, 18.28], [-5.1, 0.91, 18.3], [-5.08, -0.06, 19.52], [-3.84, 2.7, 19.58], [-2.55, -0.19, 7.04], [-1.28, -0.85, 6.82], [-1.28, -1.81, 8.05], [-2.55, -2.69, 8.06], [-2.55, -3.61, 9.39], [-1.28, -0.9, 9.37], [-1.28, -1.81, 10.64], [-2.55, -2.71, 10.64], [-2.55, 0.0, 11.92], [-1.28, -0.9, 11.92], [-1.28, -1.81, 13.19], [-2.55, -2.71, 13.19], [-2.55, -3.61, 14.47], [-1.28, -0.9, 14.47], [-1.28, -1.81, 15.74], [-2.55, -2.71, 15.74], [-2.55, -3.62, 17.01], [-1.28, -0.9, 17.03], [-1.28, -1.81, 18.32], [-2.56, -2.7, 18.29], [-2.58, -3.65, 19.51], [-1.28, -0.87, 19.57], [-5.11, -3.8, 7.04], [-3.83, -4.46, 6.82], [-3.83, -5.42, 8.05], [-2.55, 0.92, 8.06], [-2.55, -0.0, 9.39], [-3.83, -4.51, 9.37], [-3.83, -5.42, 10.64], [-2.55, 0.9, 10.64], [-5.11, -3.61, 11.92], [-3.83, -4.51, 11.92], [-3.83, -5.42, 13.19], [-2.55, 0.9, 13.19], [-2.55, 0.0, 14.47], [-3.83, -4.51, 14.47], [-3.83, -5.42, 15.74], [-2.55, 0.9, 15.74], [-2.56, -0.0, 17.02], [-3.83, -4.51, 17.01], [-3.84, -5.42, 18.29], [-2.56, 0.91, 18.29], [-2.56, -0.04, 19.53], [-3.83, -4.53, 19.53], [-2.55, -3.8, 7.04], [-6.38, -0.85, 6.82], [-6.38, -1.81, 8.05], [-2.55, -6.3, 8.06], [-5.11, 3.61, 9.39], [-6.38, -0.9, 9.37], [-6.38, -1.81, 10.64], [-2.55, -6.32, 10.64], [-2.55, -3.61, 11.92], [-6.38, -0.9, 11.92], [-6.38, -1.81, 13.19], [-2.55, -6.32, 13.19], [-5.11, 3.61, 14.47], [-6.38, -0.9, 14.47], [-6.38, -1.81, 15.74], [-2.55, -6.32, 15.74], [-2.56, -7.22, 17.02], [-6.38, -0.91, 17.02], [-6.38, -1.81, 18.33], [-2.55, -6.31, 18.31], [-0.01, -0.05, 19.53], [-6.38, -0.85, 19.54], [-0.64, 0.84, 31.73], [-6.38, -3.37, 29.67], [-0.63, 0.84, 27.63], [-6.35, -3.38, 25.58], [-0.68, 0.78, 23.65], [-6.36, -3.15, 21.48], [-1.91, -2.77, 31.73], [-5.1, 0.24, 29.67], [-1.91, -2.77, 27.63], [-5.08, 0.25, 25.59], [-1.87, -2.7, 23.7], [-6.41, -0.17, 21.36], [-3.19, -0.36, 31.73], [-1.27, -0.96, 29.67], [-3.19, -0.36, 27.63], [-1.28, -0.95, 25.64], [-3.28, -0.39, 23.35], [-1.25, -1.03, 21.54], [-4.46, 2.05, 31.73], [-2.55, 1.45, 29.67], [-4.46, 2.05, 27.63], [-2.57, 1.44, 25.53], [-4.37, 2.09, 23.48], [-3.9, 1.23, 21.04], [-4.46, -3.97, 31.73], [-2.55, -4.57, 29.67], [-4.46, -3.97, 27.63], [-2.56, -4.58, 25.57], [-4.34, -3.97, 23.38], [-3.74, -5.56, 21.15], [-5.74, -1.56, 31.73], [-3.83, -2.17, 29.67], [-5.74, -1.56, 27.63], [-3.85, -2.15, 25.54], [-5.78, -1.58, 23.55], [-3.79, -2.23, 21.13]], "largest_force_eV_per_A": 0.192}, "notes_on_the_results": {"known_limit": "Against measurements of liquid metals on crystals with a gap, this method's works of separation did worse than predicting no change. They are those of ideal, clean faces, and can be many times the measured ones, above all on diamond, SiC and nitrides. Our DFT code often warns that a k-mesh, which is shifted off Γ, lacks the crystal's symmetry. For 107 bulk crystals with that warning, the HSE06 gaps were within 0.1 eV of VASP's. Its effect on the slabs is untested. ", "warnings": ["The joined cell has rearranged, moving an atom of Al in Al by 1.6 Å, and another search could end elsewhere."]}, "run_times": ["structure search with the learned potential PET-MAD and D3 (146 atoms): 620 s on 16 vCPUs (AMD EPYC).", "r²SCAN+rVV10 potentials and edges of a bulk crystal in our DFT code (2 atoms): 5 s on 16 vCPUs (AMD EPYC).", "HSE06 band edges of a bulk crystal in our DFT code (2 atoms): 6 s on 16 vCPUs (AMD EPYC).", "r²SCAN+rVV10 relaxation of a slab in our DFT code, 4 runs (36 to 146 atoms): 28 to 577 s each on 16 vCPUs (AMD EPYC, Intel Xeon).", "r²SCAN+rVV10 single point of a slab in our DFT code, 3 runs (36 to 146 atoms): 15 to 125 s each on 16 vCPUs (AMD EPYC, Intel Xeon)."]}